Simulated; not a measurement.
{"formula": "LaGdS3", "space_group": "Pnma", "property": "magnetic ordering temperature, exchange couplings and magnons", "method": {"name": "r²SCAN fit to collinear orders' energies, with a classical Monte Carlo", "program": "The DFT code and UppASD 6.0.2", "known_error": "Our tests had too few crystals with such spins to give its error."}, "notes": ["These values belong to the calculated collinear order, which may well not be the real one, and another order would have others.", "The couplings are from the energies of collinear orders, with the relaxed crystal held. 14 runs were made, in cells of up to 40 atoms. The k-meshes have 12 to 24 points.", "The model leaves out anisotropy, which can hold a collinear order against a small gain.", "The Curie–Weiss temperature is much rougher than an ordering temperature, and can have the wrong sign where couplings compete.", "A coupling's neighbours are the number of such pairs that an atom of its first site has, on average.", "With the same couplings, quantum spins S would have mean-field and Curie–Weiss temperatures (S + 1)/S times as large as these classical ones.", "The model leaves out the spins' dipolar energy, which matters where they order at a few kelvin.", "The remaining notes are on the crystal's structure and ground state.", "The gap in r²SCAN is typically 20 to 30% too narrow, by our tests.", "r²SCAN can choose the wrong magnetic order, or give one to a crystal that really has none."], "caution": "Some of these results are doubtful; see the notes after them.", "structure": {"cell": {"a": 7.502, "b": 4.079, "c": 15.554}, "sites": [["La", "4c", 0.1432, 0.25, 0.2008], ["Gd", "4c", 0.2693, 0.25, 0.9562], ["S", "4c", 0.0127, 0.25, 0.3952], ["S", "4c", 0.1506, 0.25, 0.784], ["S", "4c", 0.3725, 0.25, 0.5615]], "relaxed_in": "r²SCAN", "starting_structure": "a guess, made by putting other elements into another crystal's structure, and relaxing or resizing it with learned potentials"}, "values": {"neel_temperature_K": null, "mean_field_temperature_K": null, "curie_weiss_temperature_K": -6.3, "model_keeps_the_order": false, "magnon_bandwidth_meV": null, "mean_spins_with_what_they_induce_μB": {"Gd": 7.0}, "chief_couplings": [{"pair": "Gd–Gd", "distance_Å": 4.08, "neighbours": 2, "spins": "parallel", "J_meV": -0.46}, {"pair": "Gd–Gd", "distance_Å": 4.24, "neighbours": 2, "spins": "opposed", "J_meV": -0.62}, {"pair": "Gd–Gd", "distance_Å": 4.73, "neighbours": 2, "spins": "parallel", "J_meV": 0.27}]}, "ground_state": {"method": "r²SCAN", "program": "dft", "energy_above_hull_meV_per_atom": 0, "magnetic_order": "antiferromagnetic"}, "notes_on_the_results": {"notes": ["They are fitted to E = −Σ J e·e over pairs of unit vectors, so a positive J favours parallel spins. There are 6 couplings, out to 8.0 Å, which take in those of longer bonds. Of the couplings, 3 are too small to tell from none, and taken as none. The fit has no separate term for 2 bonds within that reach, the shortest at 7.16 Å, so their couplings are either missing or taken in by others. The model lacks a coupling between spins two steps apart along a row of neighbours, at 8.2 Å, which no order in a merely doubled cell can show. The fit misses the energies by 0.05 meV per spin, where those energies span 1.8 meV per spin. So large a misfit could hide weak couplings that matter, so the results are rough.", "All of one atom's couplings add up to: Gd +0.87 meV. In such a sum each counts as positive where it favours this order. In the model, parallel spins lie 1.2 meV per spin above this order, with the structure held.", "Cooled in UppASD, the model ends in a spiral or canted state, 0.24 meV per spin below this order. That gain is 35.7% of the cooled state's energy. In that state the Gd–Gd pairs at 4.08 Å that are parallel in this order have a mean cosine of −0.50, and the Gd–Gd pairs at 4.24 Å that are opposed in this order have a mean cosine of −0.50.", "In a classical Monte Carlo (UppASD) the cooled state orders at 1.5 K, against 5.2 K in mean field. Since that state isn't the collinear order that was calculated, neither of its temperatures is given as a value. In one direction its order has next to no stiffness, since its layers or chains are hardly coupled or since couplings cancel, and a lone layer or chain of such spins never quite orders. So the Monte Carlo's figure is only an estimate: the temperature at which the order spreads across the finite sample that was simulated, or across one of its layers. Whether and where the real crystal orders would depend on its anisotropy and on quantum fluctuations, which are left out."]}, "run_times": {"this_property": ["r²SCAN single point, 10 runs (40 atoms, spin-polarised): from 10 s (12 k-points) to 32 s (18 k-points) on 16 vCPUs, summing to 4.2 min.", "r²SCAN single point, 4 runs (20 atoms, 24 k-points, spin-polarised): 36 to 56 s each on 4 vCPUs (Intel Xeon), summing to 3.0 min.", "UppASD, classical Heisenberg Monte Carlo temperature scan with the model's ground state (8 spins and 24 couplings per cell, supercells of some thousands of spins): 60 s on 16 vCPUs (Intel Xeon).", "Together these used 95 vCPU-minutes."]}}